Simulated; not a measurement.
{"material": "P-3m1 CaZn₂As₂(0001) on I-42d CuBSe₂(110)", "family": "junctions of semiconductors and insulators", "design": {"substrate": "CuBSe2", "film": "CaZn2As2", "fit": 1}, "method": "One abrupt interface between two stoichiometric slabs in vacuum, at 0 K, with the film strained to the substrate. Indices are on the axes of each space group's standard setting. Each crystal was relaxed beforehand in r²SCAN+rVV10 in VASP. The learned potential PET-MAD ranked its faces and endings, and with D3 chose the arrangement, and but for magnetic metals and some other magnets set the film's thinning and inner displacements and each slab's far face, which DFT holds as they are. r²SCAN+rVV10 in our DFT code (PAW, 480 eV, dipole correction) relaxed up to 6 Å on each side of the interface, and the same atoms of each slab alone, for up to three pairs of endings. The values are those of the pair with the highest work of separation less the cost of its two cuts, which is the potential's less what the bare slabs gain in DFT. Band edges are those of the unstrained bulk crystals in HSE06, plus any spin–orbit shift from r²SCAN in VASP, lined up by the atoms' potentials in each slab's middle, and followed to the interface along any field there.", "check_against_measurements": {"summary": "The valence offsets were compared with published measurements on 103 pairs, whatever face was measured, and the conduction offsets on 40, many of them derived from measured gaps. They were 0.91 and 0.93 eV off (root mean square). Half of the valence offsets were within 0.38 eV, but 19 missed by over 1 eV, and the worst by 3.9 eV. Sorted afterwards, those with a face that is said to be made neutral by a partly filled plane, or with a warning of a field, did no better than predicting no change, and those with a gap of over 6 eV were about 1.2 eV off. The work and the dipole are unchecked. About a fifth of the library was added after this comparison: most of its magnets, ordered alloys and semimetals, every crystal of over 24 atoms, and those with Pr, Nd or a noble gas.", "properties": {"valence offset": {"bar": "missed, with a mean error in a change of 0.92 eV, against a bar of 0.35 and 1.76 for predicting no change", "least_change_taken_as_resolved": "0.95 eV"}, "conduction offset": {"bar": "missed, with a mean error in a change of 0.70 eV, against a bar of 0.35 and 1.42 for predicting no change", "least_change_taken_as_resolved": "0.95 eV"}}}, "known_limit": "Our DFT code often warns that a k-mesh, which is shifted off Γ, lacks the crystal's symmetry. For 107 bulk crystals with that warning, the HSE06 gaps were within 0.1 eV of VASP's. Its effect on the slabs is untested.", "warnings": ["Nothing tests how far the two crystals would react in time, or whether this interface could be grown. Other faces, endings or oxygen contents can give very different values."], "substrate": {"formula": "CuBSe2", "space_group": "I-42d", "lattice_lengths_A": [5.273, 5.273, 9.643], "face": "(110)", "cells_in_the_ending": 1, "outer_planes_before_relaxing": "CuBSe, Se at 0.3 Å, CuBSe at 2.0 Å, Se at 2.2 Å", "on_the_relaxed_bare_face": "each element's outermost atom lies at a depth of 0.0 Å for Se, 0.9 Å for Cu and 1.1 Å for B", "hse06_gap_eV": 2.34, "r2scan_rvv10_gap_without_spin_orbit_coupling_eV": 1.66, "spin_orbit_coupling_included": true, "bare_ionisation_energy_eV": 5.45, "bare_electron_affinity_eV": 3.1}, "film": {"formula": "CaZn2As2", "space_group": "P-3m1", "lattice_lengths_A": [4.134, 4.134, 6.963], "face": "(0001)", "cells_in_the_ending": 1, "outer_planes_before_relaxing": "Zn, As at 0.8 Å, Ca at 2.6 Å", "on_the_relaxed_bare_face": "each element's outermost atom lies at a depth of 0.0 Å for Zn, 0.3 Å for As and 2.3 Å for Ca", "note": "The lattice lengths are the unstrained crystal's, and the bare levels the strained film's.", "hse06_gap_eV": 1.21, "r2scan_rvv10_gap_without_spin_orbit_coupling_eV": 0.89, "spin_orbit_coupling_included": true, "bare_ionisation_energy_eV": 4.65, "bare_electron_affinity_eV": 3.43}, "fit": "7 cells of CaZn₂As₂(0001) on 3 of CuBSe₂(110), with [1-100] along [1-10], in 107.9 Å² and 260 atoms; the film is strained by +4.2% and +0.0% in the plane and −1.0% along its normal", "values": {"valence_offset_eV": 0.95, "conduction_offset_eV": -0.18, "work_of_separation_J_per_m2": 0.41, "shortest_distance_across_A": 2.42, "interface_dipole_eV": 0.15, "alignment": "straddling (type I), with the lower conduction edge in CaZn₂As₂ and the higher valence edge in CaZn₂As₂"}, "standard_errors": {}, "definitions": {"valence_offset_eV": "The film's valence edge less the substrate's.", "conduction_offset_eV": "The film's conduction edge less the substrate's.", "work_of_separation_J_per_m2": "The energy to part the interface into two relaxed slabs, with the film still strained.", "shortest_distance_across_A": "The shortest distance between an atom of the substrate and one of the film.", "interface_dipole_eV": "How far joining raises the film's levels against the substrate's, from where a common vacuum level puts them."}, "search": ["the learned potential PET-MAD, with D3's dispersion, relaxed 32 placings, and has a work of separation of 0.47 J/m² for this one", "CuBSe₂ ends, before relaxing and in one cell of its face, in CuBSe, Se at 0.3 Å, CuBSe at 2.0 Å, Se at 2.2 Å", "CaZn₂As₂ ends, before relaxing and in one cell of its face, in Zn, As at 0.8 Å, Ca at 2.6 Å"], "other_endings": [], "bonding": "shortest distance across 2.42 Å (As–Cu, the film's atom first); contacts within 1.17 times their covalent radii and 0.7 Å of both atoms' shortest: As–Cu 1.9 per nm² at 2.42–2.49 Å, Zn–Se 2.8 per nm² at 2.52–2.68 Å, Zn–Cu 1.9 per nm² at 2.60–2.94 Å", "structure": {"cell_A": [[4.562, 5.899, 0.0], [-13.723, 5.899, 0.0], [0.0, 0.0, 60.48]], "symbols": "Se Cu B Se Se Cu B Se Se Cu B Se Se Cu B Se Se Cu B Se Se Cu B Se Se Cu B Se Se Cu B Se Se Cu B Se Se Cu B Se Se Cu B Se Se Cu B Se Se Cu B Se Se Cu B Se Se Cu B Se Se Cu B Se Se Cu B Se Se Cu B Se Se Cu B Se Se Cu B Se Se Cu B Se Se Cu B Se Se Cu B Se Se Cu B Se Se Cu B Se Se Cu B Se Se Cu B Se Se Cu B Se Se Cu B Se Se Cu B Se Zn As Ca As Zn Zn As Ca As Zn Zn As Ca As Zn Zn As Ca As Zn Zn As Ca As Zn Zn As Ca As Zn Zn As Ca As Zn Zn As Ca As Zn Zn As Ca As Zn Zn As Ca As Zn Zn As Ca As Zn Zn As Ca As Zn Zn As Ca As Zn Zn As Ca As Zn Zn As Ca As Zn Zn As Ca As Zn Zn As Ca As Zn Zn As Ca As Zn Zn As Ca As Zn Zn As Ca As Zn Zn As Ca As Zn Zn As Ca As Zn Zn As Ca As Zn Zn As Ca As Zn Zn As Ca As Zn Zn As Ca As Zn Zn As Ca As Zn Zn As Ca As Zn", "substrate_atoms": 120, "positions_from_the_learned_potential_A": [[-2.4, 6.85, 7.66], [-4.2, 5.71, 8.59], [-2.07, 8.46, 8.66], [-6.31, 9.29, 8.31], [-7.85, 3.62, 9.85], [-1.66, 6.12, 9.82], [-5.27, 8.84, 10.03], [-5.45, 6.77, 10.24], [-6.16, 9.72, 11.73], [-6.83, 2.96, 11.91], [-4.59, 5.89, 11.91], [-2.6, 6.51, 12.05], [-5.64, 6.5, 13.59], [-5.35, 8.85, 13.76], [-1.53, 5.9, 13.76], [-7.71, 3.82, 13.93], [-2.38, 6.77, 15.46], [-4.58, 5.9, 15.63], [-6.86, 2.95, 15.63], [-6.41, 9.45, 15.8], [-7.92, 3.55, 17.32], [-1.53, 5.9, 17.49], [-5.35, 8.85, 17.49], [-5.43, 6.77, 17.66], [-6.2, 9.72, 19.18], [-6.86, 2.95, 19.36], [-4.58, 5.9, 19.36], [-2.59, 6.5, 19.53], [-5.63, 6.48, 21.06], [-5.33, 8.83, 21.21], [-1.55, 5.87, 21.24], [-7.7, 3.79, 21.39], [-2.33, 6.71, 23.0], [-4.57, 5.99, 23.16], [-2.28, 8.78, 23.08], [-6.42, 9.6, 23.2], [-3.4, 9.23, 24.8], [-7.66, 5.64, 24.69], [-5.25, 8.51, 24.34], [-5.65, 6.8, 25.13], [-8.49, 6.85, 7.66], [-10.3, 5.71, 8.59], [-8.16, 8.46, 8.66], [1.32, 3.39, 8.31], [-9.39, 9.52, 9.85], [-7.76, 6.12, 9.82], [-11.36, 8.84, 10.03], [-11.54, 6.77, 10.24], [1.47, 3.82, 11.73], [-8.36, 8.86, 11.91], [-10.68, 5.89, 11.91], [-8.69, 6.51, 12.05], [-11.73, 6.5, 13.59], [2.28, 2.95, 13.76], [-7.63, 5.9, 13.76], [-9.24, 9.72, 13.93], [-8.48, 6.77, 15.46], [-10.68, 5.9, 15.63], [-8.39, 8.85, 15.63], [1.22, 3.55, 15.8], [-9.45, 9.45, 17.32], [-7.63, 5.9, 17.49], [2.28, 2.95, 17.49], [-11.52, 6.77, 17.66], [1.43, 3.82, 19.18], [-8.39, 8.85, 19.36], [-10.68, 5.9, 19.36], [-8.69, 6.5, 19.53], [-11.77, 6.53, 21.02], [2.26, 2.98, 21.24], [-7.62, 5.88, 21.2], [-9.26, 9.74, 21.35], [-8.47, 6.81, 22.84], [-10.7, 6.12, 23.06], [-8.37, 8.89, 23.01], [1.22, 3.71, 23.26], [-9.43, 9.32, 24.72], [4.47, 5.8, 25.33], [-11.26, 8.5, 24.34], [-11.59, 6.79, 25.16], [-0.87, 0.95, 7.66], [1.89, 5.71, 8.59], [-0.53, 2.56, 8.66], [-4.77, 3.39, 8.31], [-1.76, 3.62, 9.85], [-0.13, 0.22, 9.82], [-3.74, 2.94, 10.03], [0.65, 6.77, 10.24], [-4.63, 3.82, 11.73], [-0.73, 2.96, 11.91], [1.51, 5.89, 11.91], [-1.06, 0.61, 12.05], [0.46, 6.5, 13.59], [-3.81, 2.95, 13.76], [-0.0, 0.0, 13.76], [-1.61, 3.82, 13.93], [-0.85, 0.87, 15.46], [1.51, 5.9, 15.63], [-0.77, 2.95, 15.63], [-4.87, 3.55, 15.8], [-1.83, 3.55, 17.32], [-0.0, 0.0, 17.49], [-3.81, 2.95, 17.49], [0.67, 6.77, 17.66], [-4.66, 3.82, 19.18], [-0.77, 2.95, 19.36], [1.51, 5.9, 19.36], [-1.06, 0.6, 19.53], [0.43, 6.51, 21.04], [-3.83, 2.96, 21.24], [4.54, 5.91, 21.23], [-1.61, 3.8, 21.39], [-0.78, 0.87, 22.98], [1.48, 6.22, 23.15], [-0.71, 2.95, 23.07], [-4.88, 3.57, 23.32], [-1.84, 3.34, 24.79], [-1.81, 5.78, 25.45], [-3.62, 2.41, 24.37], [0.54, 6.64, 25.25], [0.8, 4.08, 52.82], [-12.06, 7.71, 52.48], [-10.53, 9.69, 50.56], [0.8, 4.07, 48.78], [-12.06, 7.7, 48.03], [0.8, 4.07, 46.21], [-12.06, 7.71, 45.46], [-10.54, 9.68, 43.67], [0.79, 4.06, 41.89], [-12.06, 7.7, 41.13], [0.8, 4.07, 39.32], [-12.06, 7.71, 38.57], [-10.54, 9.68, 36.78], [0.79, 4.06, 34.99], [-12.06, 7.7, 34.24], [0.8, 4.07, 32.42], [-12.07, 7.71, 31.68], [-10.57, 9.68, 29.86], [0.79, 4.04, 28.04], [-12.01, 7.72, 27.56], [-2.47, 6.6, 52.82], [-1.61, 4.34, 52.48], [-0.08, 6.32, 50.56], [-2.47, 6.59, 48.78], [-1.61, 4.33, 48.03], [-2.47, 6.6, 46.21], [-1.61, 4.34, 45.46], [-0.08, 6.31, 43.67], [-2.48, 6.59, 41.89], [-1.61, 4.33, 41.13], [-2.47, 6.6, 39.32], [-1.61, 4.34, 38.57], [-0.08, 6.31, 36.78], [-2.48, 6.59, 34.99], [-1.61, 4.33, 34.24], [-2.47, 6.6, 32.42], [-1.61, 4.34, 31.69], [-0.08, 6.26, 29.89], [-2.44, 6.54, 27.76], [-1.59, 4.17, 27.53], [-3.12, 2.39, 52.82], [2.31, 6.02, 52.48], [-0.72, 2.11, 50.56], [-3.12, 2.38, 48.78], [2.31, 6.02, 48.03], [-3.12, 2.39, 46.21], [2.31, 6.03, 45.46], [-0.73, 2.09, 43.67], [-3.12, 2.38, 41.89], [2.31, 6.02, 41.13], [-3.12, 2.39, 39.32], [2.31, 6.03, 38.57], [-0.73, 2.09, 36.78], [-3.12, 2.38, 34.99], [2.31, 6.02, 34.24], [-3.12, 2.39, 32.42], [2.31, 6.02, 31.68], [-0.74, 2.08, 29.87], [-3.15, 2.39, 28.27], [2.12, 6.09, 27.32], [-5.74, 9.13, 52.82], [-4.88, 6.87, 52.48], [-3.34, 8.85, 50.56], [-5.74, 9.12, 48.78], [-4.88, 6.86, 48.03], [-5.74, 9.13, 46.21], [-4.88, 6.87, 45.46], [-3.35, 8.84, 43.67], [-5.75, 9.12, 41.89], [-4.88, 6.86, 41.13], [-5.74, 9.13, 39.32], [-4.88, 6.87, 38.57], [-3.35, 8.84, 36.78], [-5.75, 9.12, 34.99], [-4.88, 6.86, 34.24], [-5.74, 9.13, 32.42], [-4.87, 6.87, 31.68], [-3.38, 8.83, 29.87], [-5.78, 9.16, 28.07], [-4.88, 6.87, 27.51], [-6.38, 4.92, 52.82], [-5.52, 2.65, 52.48], [-3.99, 4.63, 50.56], [-6.39, 4.91, 48.78], [-5.53, 2.65, 48.03], [-6.39, 4.92, 46.21], [-5.52, 2.65, 45.46], [-4.0, 4.62, 43.67], [-6.39, 4.9, 41.89], [-5.53, 2.65, 41.13], [-6.39, 4.92, 39.32], [-5.52, 2.65, 38.57], [-4.0, 4.62, 36.78], [-6.39, 4.9, 34.99], [-5.53, 2.65, 34.24], [-6.39, 4.92, 32.42], [-5.53, 2.64, 31.68], [-4.01, 4.64, 29.9], [-6.41, 4.89, 28.12], [-5.51, 2.67, 27.67], [-9.01, 11.66, 52.82], [-8.15, 9.4, 52.48], [-11.18, 5.48, 50.56], [-9.01, 11.65, 48.78], [-8.15, 9.39, 48.03], [-9.01, 11.66, 46.21], [-8.15, 9.4, 45.46], [-11.18, 5.46, 43.67], [-9.02, 11.65, 41.89], [-8.15, 9.39, 41.13], [-9.01, 11.66, 39.32], [-8.15, 9.4, 38.57], [-11.18, 5.46, 36.78], [-9.02, 11.65, 34.99], [-8.15, 9.39, 34.24], [-9.01, 11.66, 32.42], [-8.15, 9.41, 31.68], [-11.2, 5.47, 29.9], [-9.15, 11.66, 27.82], [-8.2, 9.35, 27.56], [-9.65, 7.45, 52.82], [-8.79, 5.18, 52.48], [-7.26, 7.16, 50.56], [-9.66, 7.44, 48.78], [-8.8, 5.17, 48.03], [-9.66, 7.44, 46.21], [-8.79, 5.18, 45.46], [-7.27, 7.15, 43.67], [-9.66, 7.43, 41.89], [-8.8, 5.17, 41.13], [-9.66, 7.44, 39.32], [-8.79, 5.18, 38.57], [-7.27, 7.15, 36.78], [-9.66, 7.43, 34.99], [-8.8, 5.17, 34.24], [-9.66, 7.44, 32.42], [-8.79, 5.18, 31.7], [-7.25, 7.15, 29.93], [-9.62, 7.41, 28.21], [-8.8, 5.18, 27.64]], "relaxed_positions_A": [[-2.4, 6.85, 7.66], [-4.2, 5.71, 8.59], [-2.07, 8.46, 8.66], [-6.31, 9.29, 8.31], [-7.85, 3.62, 9.85], [-1.66, 6.12, 9.82], [-5.27, 8.84, 10.03], [-5.45, 6.77, 10.24], [-6.16, 9.72, 11.73], [-6.83, 2.96, 11.91], [-4.59, 5.89, 11.91], [-2.6, 6.51, 12.05], [-5.64, 6.5, 13.59], [-5.35, 8.85, 13.76], [-1.53, 5.9, 13.76], [-7.71, 3.82, 13.93], [-2.38, 6.77, 15.46], [-4.58, 5.9, 15.63], [-6.86, 2.95, 15.63], [-6.41, 9.45, 15.8], [-7.92, 3.55, 17.32], [-1.53, 5.9, 17.49], [-5.35, 8.85, 17.49], [-5.43, 6.77, 17.66], [-6.2, 9.72, 19.18], [-6.86, 2.95, 19.36], [-4.58, 5.9, 19.36], [-2.59, 6.5, 19.53], [-5.63, 6.48, 21.07], [-5.34, 8.84, 21.21], [-1.55, 5.87, 21.24], [-7.7, 3.79, 21.39], [-2.32, 6.7, 22.99], [-4.57, 5.96, 23.18], [-2.28, 8.78, 23.08], [-6.43, 9.58, 23.21], [-3.39, 9.21, 24.8], [-7.63, 5.63, 24.74], [-5.23, 8.47, 24.33], [-5.62, 6.77, 25.15], [-8.49, 6.85, 7.66], [-10.3, 5.71, 8.59], [-8.16, 8.46, 8.66], [1.32, 3.39, 8.31], [-9.39, 9.52, 9.85], [-7.76, 6.12, 9.82], [-11.36, 8.84, 10.03], [-11.54, 6.77, 10.24], [1.47, 3.82, 11.73], [-8.36, 8.86, 11.91], [-10.68, 5.89, 11.91], [-8.69, 6.51, 12.05], [-11.73, 6.5, 13.59], [2.28, 2.95, 13.76], [-7.63, 5.9, 13.76], [-9.24, 9.72, 13.93], [-8.48, 6.77, 15.46], [-10.68, 5.9, 15.63], [-8.39, 8.85, 15.63], [1.22, 3.55, 15.8], [-9.45, 9.45, 17.32], [-7.63, 5.9, 17.49], [2.28, 2.95, 17.49], [-11.52, 6.77, 17.66], [1.43, 3.82, 19.18], [-8.39, 8.85, 19.36], [-10.68, 5.9, 19.36], [-8.69, 6.5, 19.53], [-11.76, 6.52, 21.03], [2.27, 2.97, 21.23], [-7.63, 5.87, 21.21], [-9.25, 9.73, 21.36], [-8.47, 6.8, 22.86], [-10.7, 6.11, 23.12], [-8.38, 8.88, 23.03], [1.21, 3.7, 23.23], [-9.47, 9.29, 24.73], [4.45, 5.71, 25.52], [-11.28, 8.44, 24.3], [-11.67, 6.76, 25.16], [-0.87, 0.95, 7.66], [1.89, 5.71, 8.59], [-0.53, 2.56, 8.66], [-4.77, 3.39, 8.31], [-1.76, 3.62, 9.85], [-0.13, 0.22, 9.82], [-3.74, 2.94, 10.03], [0.65, 6.77, 10.24], [-4.63, 3.82, 11.73], [-0.73, 2.96, 11.91], [1.51, 5.89, 11.91], [-1.06, 0.61, 12.05], [0.46, 6.5, 13.59], [-3.81, 2.95, 13.76], [0.0, 0.0, 13.76], [-1.61, 3.82, 13.93], [-0.85, 0.87, 15.46], [1.51, 5.9, 15.63], [-0.77, 2.95, 15.63], [-4.87, 3.55, 15.8], [-1.83, 3.55, 17.32], [0.0, 0.0, 17.49], [-3.81, 2.95, 17.49], [0.67, 6.77, 17.66], [-4.66, 3.82, 19.18], [-0.77, 2.95, 19.36], [1.51, 5.9, 19.36], [-1.06, 0.6, 19.53], [0.44, 6.5, 21.04], [-3.83, 2.96, 21.24], [4.54, 5.91, 21.23], [-1.63, 3.8, 21.38], [-0.77, 0.87, 22.96], [1.48, 6.23, 23.18], [-0.72, 2.95, 23.06], [-4.87, 3.55, 23.31], [-1.83, 3.32, 24.77], [-1.74, 5.74, 25.52], [-3.58, 2.35, 24.32], [0.58, 6.62, 25.28], [0.82, 4.07, 52.85], [-12.05, 7.71, 52.51], [-10.51, 9.69, 50.59], [0.81, 4.06, 48.81], [-12.05, 7.7, 48.06], [0.81, 4.07, 46.24], [-12.05, 7.71, 45.49], [-10.52, 9.68, 43.7], [0.81, 4.06, 41.92], [-12.05, 7.7, 41.16], [0.81, 4.07, 39.35], [-12.05, 7.71, 38.6], [-10.52, 9.68, 36.81], [0.81, 4.06, 35.02], [-12.05, 7.7, 34.27], [0.81, 4.07, 32.45], [-12.05, 7.71, 31.7], [-10.56, 9.67, 29.91], [0.82, 4.03, 28.03], [-11.97, 7.7, 27.6], [-2.45, 6.6, 52.85], [-1.59, 4.33, 52.51], [-0.06, 6.32, 50.59], [-2.46, 6.59, 48.81], [-1.59, 4.33, 48.06], [-2.46, 6.6, 46.24], [-1.59, 4.34, 45.49], [-0.07, 6.3, 43.7], [-2.46, 6.59, 41.92], [-1.59, 4.33, 41.16], [-2.46, 6.6, 39.35], [-1.59, 4.34, 38.6], [-0.07, 6.3, 36.81], [-2.46, 6.59, 35.02], [-1.59, 4.33, 34.27], [-2.46, 6.6, 32.45], [-1.59, 4.34, 31.71], [-0.05, 6.26, 29.92], [-2.41, 6.54, 27.78], [-1.58, 4.18, 27.59], [-3.1, 2.39, 52.85], [2.32, 6.02, 52.51], [-0.71, 2.1, 50.59], [-3.1, 2.38, 48.81], [2.32, 6.01, 48.06], [-3.1, 2.38, 46.24], [2.32, 6.02, 45.49], [-0.71, 2.09, 43.7], [-3.11, 2.37, 41.92], [2.32, 6.01, 41.16], [-3.1, 2.38, 39.35], [2.32, 6.02, 38.6], [-0.71, 2.09, 36.81], [-3.11, 2.37, 35.02], [2.32, 6.01, 34.27], [-3.1, 2.38, 32.45], [2.33, 6.02, 31.71], [-0.72, 2.08, 29.92], [-3.13, 2.38, 28.25], [2.19, 6.07, 27.36], [-5.72, 9.13, 52.85], [-4.86, 6.86, 52.51], [-3.33, 8.84, 50.59], [-5.73, 9.12, 48.81], [-4.86, 6.86, 48.06], [-5.72, 9.13, 46.24], [-4.86, 6.86, 45.49], [-3.34, 8.83, 43.7], [-5.73, 9.11, 41.92], [-4.86, 6.86, 41.16], [-5.72, 9.13, 39.35], [-4.86, 6.86, 38.6], [-3.34, 8.83, 36.81], [-5.73, 9.11, 35.02], [-4.86, 6.86, 34.27], [-5.72, 9.13, 32.45], [-4.85, 6.87, 31.7], [-3.36, 8.85, 29.91], [-5.74, 9.17, 28.05], [-4.85, 6.88, 27.54], [-6.37, 4.91, 52.85], [-5.51, 2.65, 52.51], [-3.97, 4.63, 50.59], [-6.37, 4.9, 48.81], [-5.51, 2.64, 48.06], [-6.37, 4.91, 46.24], [-5.51, 2.65, 45.49], [-3.98, 4.62, 43.7], [-6.38, 4.9, 41.92], [-5.51, 2.64, 41.16], [-6.37, 4.91, 39.35], [-5.51, 2.65, 38.6], [-3.98, 4.62, 36.81], [-6.38, 4.9, 35.02], [-5.51, 2.64, 34.27], [-6.37, 4.91, 32.45], [-5.51, 2.65, 31.69], [-3.99, 4.63, 29.94], [-6.39, 4.89, 28.09], [-5.49, 2.67, 27.69], [-8.99, 11.66, 52.85], [-8.13, 9.39, 52.51], [-11.16, 5.47, 50.59], [-9.0, 11.65, 48.81], [-8.13, 9.38, 48.06], [-8.99, 11.65, 46.24], [-8.13, 9.39, 45.49], [-11.17, 5.46, 43.7], [-9.0, 11.64, 41.92], [-8.13, 9.38, 41.16], [-8.99, 11.65, 39.35], [-8.13, 9.39, 38.6], [-11.17, 5.46, 36.81], [-9.0, 11.64, 35.02], [-8.13, 9.38, 34.27], [-8.99, 11.65, 32.45], [-8.13, 9.4, 31.7], [-11.16, 5.46, 29.94], [-9.1, 11.65, 27.93], [-8.16, 9.36, 27.61], [-9.64, 7.44, 52.85], [-8.78, 5.18, 52.51], [-7.24, 7.16, 50.59], [-9.64, 7.43, 48.81], [-8.78, 5.17, 48.06], [-9.64, 7.44, 46.24], [-8.78, 5.18, 45.49], [-7.25, 7.15, 43.7], [-9.65, 7.43, 41.92], [-8.78, 5.17, 41.16], [-9.64, 7.44, 39.35], [-8.78, 5.18, 38.6], [-7.25, 7.15, 36.81], [-9.65, 7.43, 35.02], [-8.78, 5.17, 34.27], [-9.64, 7.44, 32.45], [-8.77, 5.18, 31.72], [-7.22, 7.15, 29.95], [-9.59, 7.41, 28.2], [-8.77, 5.19, 27.62]], "largest_force_eV_per_A": 0.026}, "run_times": ["structure search with the learned potential PET-MAD and D3 (260 atoms): 691 s on 16 vCPUs (AMD EPYC).", "r²SCAN+rVV10 potentials and edges of a bulk crystal in our DFT code, 2 runs (5 to 8 atoms): 8 to 9 s each on 16 vCPUs (AMD EPYC, Intel Xeon).", "HSE06 band edges of a bulk crystal in our DFT code, 2 runs (5 to 8 atoms): 12 to 15 s each on 16 vCPUs (AMD EPYC, Intel Xeon).", "r²SCAN+rVV10 relaxation of a slab in our DFT code, 3 runs (120 to 260 atoms): 152 to 1,760 s each on 16 vCPUs (AMD EPYC).", "r²SCAN+rVV10 single point of a slab in our DFT code (260 atoms): 596 s on 60 vCPUs (Intel Xeon).", "r²SCAN+rVV10 single point of a slab in our DFT code, 2 runs (120 to 140 atoms): 165 to 188 s each on 16 vCPUs (AMD EPYC)."]}